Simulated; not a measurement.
{"series": "Adsorption of XeF2 on monoclinic HfO₂(-111)", "what_changes": "how the surface is ended", "about": "These values are gathered from the members' own records, and the series may have further members that aren't given here. A pair of members is compared in the methods that have both. The methods disagree on it if two put it in opposite orders, each by more than any stated margin, and it's otherwise too close to tell if one is within that margin. Signs are counted likewise. A percentage is null where the mean size is within the margin. Agreement between methods doesn't show that they're right.", "quantities": [{"quantity": "adsorption energy, in eV", "methods_and_checks": ["Plane-wave PAW DFT, with one adsorbate in a periodic slab's cell. A learned potential proposed the poses, r²SCAN+rVV10 relaxed the best, and the other functionals took its lowest structure, which they relaxed again on metals and left as it was elsewhere, so another form may be lower in them. Each value is for the lowest structure found in which the adsorbate stays whole, counted from the clean slab and the free adsorbate, and is negative for binding. A member that reacted in every start, or in effect in its lowest structure, is missing. Reactions weren't searched for and no barrier was calculated, so a member with no remark on a lower product may be only metastable too. Members can also differ in their cell, as each one's coverage shows, and unlike surfaces in their slab's thickness and in how fully they're ended."], "members": [{"member": "bare monoclinic HfO₂(-111)", "note": "0.8 per nm²; F bonded to the surface's Hf at 2.24 Å; the search also met a lower product of a reaction, at -2.88 eV in r²SCAN+rVV10; its class is unchecked against measurements", "r²SCAN+rVV10": -0.98, "rev-vdW-DF2": -0.79, "RPBE-D3": -0.65, "HSE06-D3": -0.94, "ωB97M-V": -1.04}, {"member": "chlorinated monoclinic HfO₂(-111), with 2.3 terminal Cl and 6.9 bridging Cl per nm²", "note": "0.8 per nm²; no bond to the surface; the search also met a lower product of a reaction, at -3.33 eV in r²SCAN+rVV10; its class is unchecked against measurements", "r²SCAN+rVV10": -0.35, "rev-vdW-DF2": -0.28, "RPBE-D3": -0.24, "HSE06-D3": -0.38, "ωB97M-V": -0.38}, {"member": "fluorinated monoclinic HfO₂(-111), with 18.3 F per nm²", "note": "0.8 per nm²; F bonded to the surface's Hf at 2.19 Å, with 1 Hf–F bond of the slab opened; counted from a metastable form of the clean slab; its class is unchecked against measurements", "r²SCAN+rVV10": -0.99, "rev-vdW-DF2": -0.74, "RPBE-D3": -0.49, "HSE06-D3": -0.99, "ωB97M-V": -1.08}, {"member": "hydroxylated monoclinic HfO₂(-111), with 2.3 terminal OH and 2.3 bridging OH per nm²", "note": "0.8 per nm²; F bonded to the surface's Hf at 2.26 Å; the search also met a lower product of a reaction, at -3.61 eV in r²SCAN+rVV10; its class is unchecked against measurements", "r²SCAN+rVV10": -1.05, "rev-vdW-DF2": -0.85, "RPBE-D3": -0.72, "HSE06-D3": -1.0, "ωB97M-V": -1.11}, {"member": "hydroxylated monoclinic HfO₂(-111), with 2.3 terminal OH, 2.3 bridging OH and 2.3 H₂O per nm²", "note": "0.8 per nm²; no bond to the surface; the search also met a lower product of a reaction, at -2.86 eV in r²SCAN+rVV10; its class is unchecked against measurements", "r²SCAN+rVV10": -0.59, "rev-vdW-DF2": -0.47, "RPBE-D3": -0.46, "HSE06-D3": -0.58, "ωB97M-V": -0.59}], "agreement": {"margin": 0.05, "all methods": {"on_each_member's_sign": {"agree": 5, "disagree": 0}, "on_each_pair's_order": {"agree": 7, "disagree": 0, "too_close_to_tell": 3}}, "rev-vdW-DF2 against r²SCAN+rVV10": {"on_each_member's_sign": {"agree": 5, "disagree": 0}, "on_each_pair's_order": {"agree": 9, "disagree": 0, "too_close_to_tell": 1}, "mean_difference": 0.166, "mean_absolute_difference_as_percent_of_the_mean_size": 21.0, "mean_absolute_difference_in_changes_between_members_as_percent_of_their_mean_size": 24.4}, "RPBE-D3 against r²SCAN+rVV10": {"on_each_member's_sign": {"agree": 5, "disagree": 0}, "on_each_pair's_order": {"agree": 8, "disagree": 0, "too_close_to_tell": 2}, "mean_difference": 0.28, "mean_absolute_difference_as_percent_of_the_mean_size": 35.4, "mean_absolute_difference_in_changes_between_members_as_percent_of_their_mean_size": 54.4}, "HSE06-D3 against r²SCAN+rVV10": {"on_each_member's_sign": {"agree": 5, "disagree": 0}, "on_each_pair's_order": {"agree": 8, "disagree": 0, "too_close_to_tell": 2}, "mean_difference": 0.014, "mean_absolute_difference_as_percent_of_the_mean_size": 3.3, "mean_absolute_difference_in_changes_between_members_as_percent_of_their_mean_size": 11.1}, "ωB97M-V against r²SCAN+rVV10": {"on_each_member's_sign": {"agree": 5, "disagree": 0}, "on_each_pair's_order": {"agree": 8, "disagree": 0, "too_close_to_tell": 2}, "mean_difference": -0.048, "mean_absolute_difference_as_percent_of_the_mean_size": 6.1, "mean_absolute_difference_in_changes_between_members_as_percent_of_their_mean_size": 11.7}}}]}